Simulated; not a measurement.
{"formula": "HgZr4(PO4)6", "space_group": "R-3", "property": "orbital make-up of the electronic states", "method": {"name": "r²SCAN, with Löwdin's projections of the states", "program": "our DFT code", "known_error": "In our tests on 61 crystals, our DFT code and VASP agreed within 0.05 eV on a centre and 1 point on a share nine times in ten, but another choice of orbitals often changes a share by 10 to 60% of itself, and typically moves a centre by 0.1 eV, or by 0.3 for an early metal's d and 0.7 for a metal's p."}, "notes": ["Our DFT code projects the states on free atoms' orbitals, made orthogonal by Löwdin's method, and our own script averages over energy, so counts and shares are approximate.", "A shell's centre is the mean energy of the middle 80% of its filled states, over all its element's atoms, and its marks are the means around their 10% and 90% points. Its count includes its share of the bonds, so a formally empty shell has one too.", "What a shell has below the lowest energy that is counted, as in the 2s bands of N, O and F, is left out, so its count can be short.", "Energies are from the valence-band top, and states are counted down to −12 eV, or −17 for Hg 5d. A shell may have gaps between its marks, so its centre is a mean and needn't be a level. Weight in a distant band can pull a mark far out, and the centre too.", "The shares of the highest filled and the lowest empty state are means over any states that are degenerate with them. Those within 0.3 eV can differ, since a flatter band nearby can outweigh that state.", "These states are calculated without spin–orbit coupling, which would split Hg 5d.", "The remaining notes are on the crystal's structure and ground state.", "The gap in r²SCAN is typically 20 to 30% too narrow, by our tests."], "caution": "Some of these results are doubtful; see the notes after them.", "structure": {"cell": {"a": 8.89, "c": 22.518}, "sites": [["Hg", "3a", 0, 0, 0], ["Zr", "6c", 0, 0, 0.1484], ["Zr", "6c", 0, 0, 0.3623], ["P", "18f", 0.0101, 0.2921, 0.7466], ["O", "18f", 0.0077, 0.1954, 0.8035], ["O", "18f", 0.0204, 0.834, 0.917], ["O", "18f", 0.0337, 0.2049, 0.6923], ["O", "18f", 0.0338, 0.21, 0.4109]], "relaxed_in": "r²SCAN", "starting_structure": "a guess, made by putting other elements into another crystal's structure, and relaxing or resizing it with learned potentials"}, "values": {"filled_shells": {"Hg 5d": {"electrons_per_atom": 9.9, "centre_eV": -4.95, "lower_mark_eV": -6.1, "upper_mark_eV": -3.2}, "Zr 4d": {"electrons_per_atom": 1.7, "centre_eV": -3.92, "lower_mark_eV": -7.3, "upper_mark_eV": -1.2}, "P 3p": {"electrons_per_atom": 1.0, "centre_eV": -5.01, "lower_mark_eV": -6.1, "upper_mark_eV": -2.4}, "O 2p": {"electrons_per_atom": 5.0, "centre_eV": -2.72, "lower_mark_eV": -6.3, "upper_mark_eV": -0.5}}, "shares_within_0.3_eV_of_the_valence_band_top_percent": {"O 2p": 98, "Zr 4d": 1, "the rest": 1}, "shares_within_0.3_eV_of_the_conduction_band_bottom_percent": {"O 2p": 21, "Zr 4d": 3, "P 3p": 1, "Hg 5d": 1, "the rest": 74}, "shares_of_the_highest_filled_state_percent": {"O 2p": 99, "the rest": 1}, "shares_of_the_lowest_empty_state_percent": {"O 2p": 21, "Zr 4d": 1, "P 3p": 1, "Hg 5d": 1, "the rest": 77}}, "ground_state": {"method": "r²SCAN", "program": "our DFT code", "energy_above_hull_meV_per_atom": 0, "magnetic_order": "none"}, "notes_on_the_results": {"notes": ["The rest of the states lies in shells that aren't named, such as most elements' outer s, or in no orbital, as between the atoms. At the conduction-band bottom it is so large that the named shells are a poor description. Most metals' empty p shells aren't projected on, so their neighbours' counts and shares take in part of that weight."]}, "run_times": {"this_property": ["Our DFT code, r²SCAN single point with density of states (35 atoms, 4×4×4 k-mesh, 8×8×8 k-mesh for the density of states): 75 s on 16 vCPUs (Intel Xeon)."]}}